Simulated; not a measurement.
{"formula": "MgGa2V3O8", "space_group": "C2", "property": "magnetic ground state among collinear orders", "method": {"name": "r²SCAN", "program": "dft", "known_error": "On insulators without a U in our tests, it told rightly whether a magnet has a net moment or is an antiferromagnet in 124 of 135, missed measured ordered moments by 0.4 μB on average, and gave an order to 9 of 22 that really have none. Its competing phases and elements may have used any of our builds. Put on one zero, their energies agreed within 0.13 meV per atom in nine of ten, but about one magnetic run in fifty ended in another state."}, "notes": ["The moments are spins alone, and a site's is that within a sphere whose radius is about 0.4 of its atom's shortest bond.", "A label such as V2 counts that element's sites, in the structure's order."], "caution": "Some of these results are doubtful; see the notes after them.", "structure": {"cell": {"a": 10.095, "b": 5.854, "c": 5.971, "beta": 125.02}, "sites": [["Mg", "2a", 0, 0, 0], ["Ga", "4c", 0.1235, 0.5063, 0.87], ["V", "2b", 0, 0.0109, 0.5], ["V", "4c", 0.2461, 0.2472, 0.5006], ["O", "4c", 0.0033, 0.2441, 0.2494], ["O", "4c", 0.0089, 0.7628, 0.2615], ["O", "4c", 0.2463, 0.9995, 0.2535], ["O", "4c", 0.2485, 0.9981, 0.7412]], "relaxed_in": "r²SCAN", "starting_structure": "a guess, made by putting other elements into another crystal's structure, and relaxing or resizing it with learned potentials"}, "values": {"magnetic_order": "antiferromagnetic", "kind_of_order_is_decided_in_this_method": true, "net_moment_μB_per_formula_unit": 0.0, "site_moments_μB": {"V2": [1.65, -1.65], "V1": [1.75, -1.75]}, "list_of_orders": [{"order": "the ground state's order (spins opposed in 2/3 of the V–V pairs at 2.93 Å, 1/3 at 5.07 Å and 1/3 at 5.16 Å)", "energy_meV_per_magnetic_atom": -41}, {"order": "spins opposed in 2/3 of the V–V pairs at 2.93 Å, 1/3 at 5.07 Å and 2/3 at 5.16 Å", "energy_meV_per_magnetic_atom": -40}, {"order": "spins opposed in 2/3 of the V–V pairs at 2.93 Å, 2/3 at 5.07 Å and 2/3 at 5.16 Å", "energy_meV_per_magnetic_atom": -36}, {"order": "spins opposed in 2/3 of the V–V pairs at 2.93 Å, 2/3 at 5.07 Å and 1/3 at 5.16 Å", "energy_meV_per_magnetic_atom": -36}, {"order": "parallel spins", "energy_meV_per_magnetic_atom": 0}]}, "ground_state": {"method": "r²SCAN", "program": "dft", "energy_above_hull_meV_per_atom": 0}, "notes_on_the_results": {"notes": ["By their coarse meshes of k-points, the list's energies can be several meV off.", "The crystal's relaxation began in space group C2/m with 14 atoms in the primitive cell, and didn't keep that symmetry.", "Spins are parallel out to 2.84 Å, and opposed in all of the V2–V2 pairs at 2.93 Å and in all of the V1–V2 pairs at 2.99 Å. The spins form (010) layers 1.4 to 1.5 Å apart, two up and two down.", "This is the lowest state found from eight collinear starts. The list's distances and energies, per V, are from rougher runs with fewer k-points, on the structure relaxed from parallel spins. With the two compared states relaxed and with the full k-points, this state lies 69 meV per V below parallel spins. The list leaves out further states, from −10.4 up. In the list, the states at −36 and 0 are metals.", "The starting and relaxed structures are both distorted forms of one more symmetric crystal, but about different axes of it. The given structure, and any values by direction, are those of one domain of that distortion. A mixture of domains, or warmth, could average the distortion out.", "Without a U, the gap in r²SCAN of a compound with moments on an open d shell can be several times too narrow."]}}